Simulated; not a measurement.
{"formula": "Ca2GaNbO6", "space_group": "P2_1/c", "property": "effective masses", "method": {"name": "r²SCAN without spin–orbit coupling or phonons, as the bare bands' conductivity masses, averaged over each edge's carriers at 300 K", "program": "The DFT code and BoltzTraP2 26.3.1"}, "notes": ["A carrier's mass is the harmonic mean over directions.", "The distance to the next band is the least at one k-point, among the states within 0.1 eV of the edge.", "Coordinates of k are in the reciprocal axes of the conventional cell.", "The remaining notes are on the crystal's structure and ground state.", "In a wide-gap oxide of Ti, V, Nb, Ta, Mo or W, the gap in r²SCAN is typically 0 to 15% below the measured edge of absorption, by our tests."], "caution": "Some of these results are doubtful; see the notes after them.", "structure": {"cell": {"a": 5.403, "b": 5.517, "c": 9.387, "beta": 124.96}, "sites": [["Ca", "4e", 0.2381, 0.0459, 0.7486], ["Ga", "2a", 0, 0, 0], ["Nb", "2d", 0.5, 0, 0.5], ["O", "4e", 0.1633, 0.2071, 0.4572], ["O", "4e", 0.2494, 0.7082, 0.4553], ["O", "4e", 0.3333, 0.0231, 0.2496]], "relaxed_in": "r²SCAN", "starting_structure": "a guess, made by putting other elements into a known structure and scaling its cell"}, "values": {"electron_mass_mₑ": 3.1, "electron_masses_by_direction_mₑ": {"along b": 2.5, "at 16° from the normal to the ab plane": 2.6, "at 16° from a": 5.3}, "electron_density_of_states_mass_mₑ": 3.0, "effective_density_of_conduction_states_at_300_K_per_cm3": 1.3e+20, "conduction_bottom_at": "Γ", "distance_to_the_next_conduction_band_eV": 0.0, "hole_mass_mₑ": 4.3, "hole_masses_by_direction_mₑ": {"at 14° from the normal to the bc plane": 4.2, "along b": 4.3, "at 14° from c": 4.6}, "hole_density_of_states_mass_mₑ": 9.0, "effective_density_of_valence_states_at_300_K_per_cm3": 6.7e+20, "valence_top_at": "near k = (0.29, 0.26, −0.35)", "distance_to_the_next_valence_band_eV": 0.0}, "ground_state": {"method": "r²SCAN", "program": "dft", "energy_above_hull_meV_per_atom": 2, "magnetic_order": "none"}, "notes_on_the_results": {"on_the_method": {"known_error": "We have no test on bands as narrow as its electrons' and holes', whose masses depend strongly on the functional, and whose real carriers often hop as small polarons."}}, "run_times": {"this_property": ["r²SCAN single point with band energies, 5 runs (20 atoms, 36 k-points): from 10 s (bands at 74 k-points) to 32 s (bands at 320 k-points) on 16 vCPUs (AMD EPYC), summing to 92 s.", "r²SCAN single point with band energies, 2 runs (20 atoms, 36 k-points): 8 s (bands at 1 k-point) and 12 s (bands at 9 k-points) on 4 vCPUs (AMD EPYC).", "BoltzTraP2, band interpolation and Boltzmann transport (20 atoms, 16 bands, 595 irreducible k-points): 36 s on 4 vCPUs (AMD EPYC).", "Together these used 28 vCPU-minutes."]}}